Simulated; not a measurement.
{"formula": "Cs2Ra2O3", "space_group": "P2_1/c", "property": "Bader charges", "method": {"name": "r²SCAN+rVV10, with Bader's analysis of the density", "program": "our DFT code", "known_error": "In our tests on over 100 crystals, our DFT code's and VASP's mean charges of an element differed by 0.01 e in the median, and by about 0.3 e at most, in perchlorates, where our DFT code's match a calculation with all the electrons."}, "notes": ["A Bader charge is not an oxidation state: in a salt it's usually smaller, and in an alloy it also counts how the atoms share the space.", "Our own script averages the atoms' charges, and gives any maximum of the density on a bond between two like atoms of a non-metal or metalloid to those atoms.", "The values leave out spin–orbit coupling.", "The remaining notes are on the crystal's structure and ground state.", "Nearly all the compounds of Ra from which the hull is built are copies of like elements' compounds, so a missing competing phase is likelier than usual.", "The gap in r²SCAN+rVV10 is typically 20 to 30% too narrow, by our tests."], "values": {"mean_charges_e": {"Cs": 0.76, "Ra": 1.47, "O": -1.48}, "mean_basin_volumes_Å3": {"Cs": 37.4, "Ra": 32.5, "O": 20.2}}, "structure": {"cell": {"a": 7.502, "b": 7.76, "c": 7.868, "beta": 118.9}, "sites": [["Cs", "4e", 0.1393, 0.157, 0.4064], ["Ra", "4e", 0.3405, 0.6313, 0.5758], ["O", "2a", 0, 0, 0], ["O", "4e", 0.3398, 0.5734, 0.2396]], "relaxed_in": "r²SCAN+rVV10", "starting_structure": "a guess, made by putting other elements into another crystal's structure, with its cell estimated from like compounds, by learned potentials and a fit to DFT's volumes"}, "ground_state": {"method": "r²SCAN+rVV10", "program": "our DFT code", "energy_above_hull_meV_per_atom": 53, "magnetic_order": "none"}, "run_times": {"this_property": ["Our DFT code, r²SCAN+rVV10 single point with Bader charges (14 atoms, 5×5×5 k-mesh): 15 s on 16 vCPUs (AMD EPYC)."]}}